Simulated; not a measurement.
{"formula": "WAs2O8", "space_group": "C2/m", "property": "Bader charges", "method": {"name": "r²SCAN+rVV10, with Bader's analysis of the density", "program": "our DFT code", "known_error": "In our tests on over 100 crystals, our DFT code's and VASP's mean charges of an element differed by 0.01 e in the median, and by about 0.3 e at most, in perchlorates, where our DFT code's match a calculation with all the electrons."}, "notes": ["Sites are numbered by element in the order of the structure's list, and are given only where an element's atoms differ by 0.05 e or more.", "A Bader charge is not an oxidation state: in a salt it's usually smaller, and in an alloy it also counts how the atoms share the space.", "Our own script averages the atoms' charges, and gives any maximum of the density on a bond between two like atoms of a non-metal or metalloid to those atoms.", "The values leave out spin–orbit coupling.", "The remaining notes are on the crystal's structure and ground state.", "The gap in r²SCAN+rVV10 is typically 20 to 30% too narrow, by our tests."], "structure": {"cell": {"a": 15.398, "b": 5.295, "c": 7.271, "beta": 102.94}, "sites": [["W", "4i", 0.0918, 0, 0.2897], ["As", "4i", 0.3359, 0, 0.9529], ["As", "4i", 0.345, 0, 0.3931], ["O", "4i", -0.0204, 0, 0.2337], ["O", "4i", 0.2285, 0, 0.8843], ["O", "4i", 0.2371, 0, 0.3664], ["O", "4i", 0.3864, 0, 0.1927], ["O", "8j", 0.1065, 0.256, 0.1154], ["O", "8j", 0.103, 0.2507, 0.4883]], "relaxed_in": "r²SCAN+rVV10", "starting_structure": "a guess, made by putting other elements into another crystal's structure, and relaxing or resizing it with learned potentials"}, "values": {"mean_charges_e": {"W": 3.17, "As": 2.91, "O": -1.12}, "charges_of_unlike_sites_e": {"As1": 2.86, "As2": 2.96, "O1": -0.78, "O2": -1.1, "O3": -1.23, "O4": -1.18, "O5": -1.17, "O6": -1.18}, "mean_basin_volumes_Å3": {"W": 8.9, "As": 7.6, "O": 15.0}}, "ground_state": {"method": "r²SCAN+rVV10", "program": "our DFT code", "energy_above_hull_meV_per_atom": 69, "magnetic_order": "none"}, "run_times": {"this_property": ["Our DFT code, r²SCAN+rVV10 single point with Bader charges (22 atoms, 144 k-points): 22 s on 16 vCPUs (AMD EPYC)."]}}